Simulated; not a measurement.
{"material": "amorphous Si₆₆Al₂₇Ti₇ oxide", "family": "silicate, aluminate and oxynitride glasses", "design": {"Al": 27, "Mg": 0, "Sr": 0, "La": 0, "Y": 0, "Sc": 0, "Ta": 0, "Ti": 7, "nitrogen": 0}, "nominal_atomic_percent": {"Si": 23.04, "Al": 9.42, "Ti": 2.44, "O": 65.1}, "method": "One small cell of this glass, which a learned potential quenched from the melt. r²SCAN in the DFT code relaxed the atoms without spin, in a cell whose volume the potential had set, and HSE06 was run on the result. A gap lies between a cell's highest filled and lowest empty levels at Γ, so tail and defect states count. The formation energy is from the elements' crystals and O₂ and N₂ molecules, with no correction. The quench is many orders of magnitude faster than any real melt's, and the glass has no hydrogen or pores, so a deposited film may be denser or lighter. This composition may crystallise or unmix when it is really melted.", "check_against_measurements": "None of these values has been checked against measurements.", "atoms_in_the_cell": {"Al": 6, "O": 51, "Si": 19, "Ti": 2}, "shows_crystalline_order": false, "formation_energy_ev_per_atom": -2.981, "r2scan_gap_ev": 3.958, "hse06_gap_ev": 5.348, "relaxation": {"converged": true, "steps": 8, "energy_change_ev": -0.119, "largest_force_left_ev_per_angstrom": 0.023}, "structure_from_the_learned_potential": {"cubic_cell_side_angstrom": 10.456, "positions_angstrom": {"Al": [[7.197, 7.295, 3.937], [3.867, 8.193, 3.473], [5.449, 9.55, 7.806], [3.131, 0.842, 2.72], [0.877, 1.048, 5.0], [10.429, 0.451, 2.335]], "O": [[0.608, 4.764, 10.419], [0.496, 7.683, 4.554], [8.352, 8.241, 4.722], [5.663, 3.588, 4.781], [9.957, 6.718, 1.416], [9.41, 4.111, 7.419], [5.579, 7.788, 3.252], [1.352, 8.132, 6.988], [3.9, 4.89, 3.279], [9.845, 9.107, 2.679], [1.84, 6.916, 9.248], [4.428, 5.706, 6.531], [3.207, 3.6, 5.506], [0.264, 0.367, 0.666], [9.817, 6.9, 8.227], [7.148, 5.648, 4.009], [5.494, 8.948, 0.881], [3.522, 0.222, 1.172], [8.187, 2.428, 0.56], [4.587, 10.161, 9.187], [7.744, 5.398, 9.742], [7.226, 3.295, 2.801], [9.139, 0.605, 9.012], [3.066, 8.199, 5.118], [3.851, 2.257, 3.306], [1.393, 5.226, 2.455], [4.741, 10.006, 6.281], [10.141, 10.235, 4.967], [0.233, 2.498, 5.647], [5.911, 3.682, 0.192], [7.663, 7.774, 2.132], [3.805, 9.957, 3.747], [3.282, 5.145, 0.645], [0.517, 9.179, 9.117], [8.938, 8.952, 0.213], [5.195, 5.535, 8.99], [7.061, 5.935, 7.112], [8.452, 1.704, 6.76], [8.357, 3.676, 5.111], [6.911, 2.051, 8.802], [5.37, 7.842, 7.789], [3.112, 7.209, 2.338], [5.937, 1.045, 0.608], [2.254, 0.363, 5.79], [9.522, 4.162, 2.042], [2.555, 4.443, 7.981], [9.243, 1.579, 2.803], [1.421, 0.858, 3.24], [5.885, 6.262, 0.969], [7.086, 10.079, 7.725], [1.938, 5.846, 5.779]], "Si": [[7.095, 4.073, 4.215], [6.056, 7.691, 1.628], [9.277, 2.975, 6.219], [2.954, 5.604, 2.179], [4.16, 3.544, 4.176], [0.124, 5.193, 1.457], [8.586, 2.838, 2.076], [4.811, 10.353, 0.288], [3.466, 9.904, 5.402], [9.952, 10.073, 9.955], [9.172, 8.09, 1.526], [7.88, 0.953, 8.048], [1.669, 7.403, 5.617], [6.19, 5.201, 10.216], [9.792, 8.821, 4.39], [3.04, 4.858, 6.486], [6.707, 2.288, 10.388], [5.523, 6.297, 7.573], [0.733, 7.764, 8.425]], "Ti": [[2.2, 5.194, 9.625], [8.561, 5.567, 8.098]]}}, "structure_relaxed_by_dft": {"cubic_cell_side_angstrom": 10.456, "positions_angstrom": {"Al": [[7.232, 7.281, 3.956], [3.892, 8.214, 3.512], [5.451, 9.526, 7.778], [3.123, 0.823, 2.696], [0.865, 1.054, 5.014], [10.422, 0.497, 2.328]], "O": [[0.63, 4.828, 10.366], [0.58, 7.724, 4.513], [8.42, 8.182, 4.746], [5.623, 3.532, 4.768], [9.999, 6.77, 1.371], [9.351, 4.02, 7.483], [5.612, 7.806, 3.268], [1.274, 8.174, 6.966], [3.895, 4.891, 3.264], [9.827, 9.133, 2.681], [1.913, 6.942, 9.171], [4.508, 5.573, 6.525], [3.15, 3.587, 5.459], [0.266, 0.387, 0.665], [9.84, 6.858, 8.28], [7.055, 5.649, 4.116], [5.537, 8.939, 0.877], [3.488, 0.14, 1.164], [8.121, 2.405, 0.587], [4.556, 10.052, 9.177], [7.737, 5.345, 9.793], [7.229, 3.369, 2.797], [9.162, 0.63, 9.004], [3.12, 8.226, 5.178], [3.814, 2.27, 3.245], [1.384, 5.235, 2.432], [4.775, 10.112, 6.277], [10.123, 10.24, 4.971], [0.201, 2.501, 5.653], [5.844, 3.674, 0.163], [7.686, 7.728, 2.139], [3.821, 9.978, 3.769], [3.269, 5.205, 0.639], [0.515, 9.158, 9.155], [8.908, 8.999, 0.224], [5.209, 5.639, 9.015], [7.12, 5.874, 7.193], [8.418, 1.624, 6.725], [8.314, 3.658, 5.141], [6.915, 2.048, 8.797], [5.372, 7.822, 7.544], [3.111, 7.223, 2.393], [5.853, 1.053, 0.561], [2.251, 0.381, 5.798], [9.503, 4.209, 1.945], [2.583, 4.42, 7.98], [9.285, 1.67, 2.807], [1.419, 0.848, 3.244], [5.888, 6.243, 1.015], [7.093, 10.035, 7.827], [2.007, 5.884, 5.81]], "Si": [[7.053, 4.059, 4.248], [6.075, 7.688, 1.641], [9.233, 2.929, 6.244], [2.945, 5.622, 2.183], [4.128, 3.529, 4.15], [0.133, 5.23, 1.409], [8.57, 2.884, 2.057], [4.786, 10.315, 0.262], [3.489, 9.963, 5.427], [9.947, 10.093, 9.957], [9.174, 8.117, 1.515], [7.869, 0.932, 8.063], [1.707, 7.432, 5.633], [6.17, 5.199, 10.234], [9.833, 8.819, 4.386], [3.066, 4.823, 6.489], [6.659, 2.286, 10.37], [5.559, 6.269, 7.547], [0.721, 7.761, 8.425]], "Ti": [[2.232, 5.237, 9.592], [8.597, 5.503, 8.174]]}}, "run_times": ["a learned potential's quench at 7 K/ps in LAMMPS, 4 melts to a run, 4 runs (401 atoms): 2,918 to 3,211 s each on 4 vCPUs (AMD EPYC).", "a learned potential's quench of 6 small cells in LAMMPS (80 atoms): 189 s on 4 vCPUs (AMD EPYC).", "r²SCAN relaxation, 6 runs (78 to 83 atoms): 26 to 82 s each on 16 vCPUs (Intel Xeon).", "r²SCAN single point, 6 runs (78 to 83 atoms): 10 to 16 s each on 16 vCPUs (Intel Xeon).", "HSE06 single point, 6 runs (78 to 83 atoms): 24 to 34 s each on 16 vCPUs (Intel Xeon)."]}